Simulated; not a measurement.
{"material": "Ia-3d Y₃Al₅O₁₂(110) on F-43m TiPtSn(110)", "family": "junctions of semiconductors and insulators", "design": {"substrate": "TiPtSn", "film": "Y3Al5O12", "fit": 1}, "method": "One abrupt interface between two stoichiometric slabs in vacuum, at 0 K, with the film strained to the substrate. Indices are on the axes of each space group's standard setting. Each crystal was relaxed beforehand in r²SCAN+rVV10 in VASP. The learned potential PET-MAD ranked its faces and endings, and with D3 chose the arrangement, and but for magnetic metals and some other magnets set the film's thinning and inner displacements and each slab's far face, which DFT holds as they are. r²SCAN+rVV10 in our DFT code (PAW, 480 eV, dipole correction) relaxed up to 6 Å on each side of the interface, and the same atoms of each slab alone, for up to three pairs of endings. The values are those of the pair with the highest work of separation less the cost of its two cuts, which is the potential's less what the bare slabs gain in DFT. That pair's bare film is then compared, by its shape, with a table, made once beforehand, of the substrates that this library's calculations relaxed for the same cut of its face. Here the most like of them lies clearly above the lowest in a cell that tiles this one, of those with no more paired anions. So the film is also started from that lowest slab, strained to fit, and relaxed and run in the same way as the search's. It ends 0.20 J/m² lower, so the work of separation, the film's bare levels and the dipole are that film's. The field that carries the film's band edges to the interface in the joined cell is still fitted with the search's own film. Band edges are those of the unstrained bulk crystals in HSE06, plus any spin–orbit shift, lined up by the atoms' potentials in each slab's middle, and followed to the interface along any field there. The spin–orbit shifts of TiPtSn and Y₃Al₅O₁₂ are from r²SCAN in VASP.", "check_against_measurements": {"summary": "The valence offsets were compared with published measurements on 103 pairs, whatever face was measured, and the conduction offsets on 40, many of them derived from measured gaps. They were 0.91 and 0.93 eV off (root mean square). Half of the valence offsets were within 0.38 eV, but 19 missed by over 1 eV, and the worst by 3.9 eV. Sorted afterwards, those with a face that is said to be made neutral by a partly filled plane, or with a warning of a field, did no better than predicting no change, and those with a gap of over 6 eV were about 1.2 eV off. The work and the dipole are unchecked. About a fifth of the library was added after this comparison: most of its magnets, ordered alloys and semimetals, every crystal of over 24 atoms, and those with Pr, Nd or a noble gas.", "properties": {"valence offset": {"bar": "missed, with a mean error in a change of 0.92 eV, against a bar of 0.35 and 1.76 for predicting no change", "least_change_taken_as_resolved": "0.95 eV"}, "conduction offset": {"bar": "missed, with a mean error in a change of 0.70 eV, against a bar of 0.35 and 1.42 for predicting no change", "least_change_taken_as_resolved": "0.95 eV"}}}, "known_limit": "Our DFT code often warns that a k-mesh, which is shifted off Γ, lacks the crystal's symmetry. For 107 bulk crystals with that warning, the HSE06 gaps were within 0.1 eV of VASP's. Its effect on the slabs is untested.", "warnings": ["Only those faces of Y₃Al₅O₁₂ that have small cells were tried, so it may have one of lower energy.", "Nothing tests how far the two crystals would react in time, or whether this interface could be grown. Other faces, endings or oxygen contents can give very different values."], "caution": "Some of these results are doubtful; see the notes after them.", "substrate": {"formula": "TiPtSn", "space_group": "F-43m", "lattice_lengths_A": [6.178, 6.178, 6.178], "face": "(110)", "cells_in_the_ending": 1, "outer_planes_before_relaxing": "TiPtSn, TiPtSn at 2.2 Å", "on_the_relaxed_bare_face": "each element's outermost atom lies at a depth of 0.0 Å for Sn, 0.4 Å for Ti and 0.4 Å for Pt", "hse06_gap_eV": 1.21, "r2scan_rvv10_gap_without_spin_orbit_coupling_eV": 0.99, "spin_orbit_coupling_included": true, "bare_ionisation_energy_eV": 4.86, "bare_electron_affinity_eV": 3.65}, "film": {"formula": "Y3Al5O12", "space_group": "Ia-3d", "lattice_lengths_A": [11.98, 11.98, 11.98], "face": "(110)", "cells_in_the_ending": 1, "outer_planes_before_relaxing": "O, YAl at 0.4 Å, O₃ at 1.0 Å, Y₂Al₂O₄ at 1.6 Å (the cut goes through a plane of O₄, and leaves it partly filled, with O)", "on_the_relaxed_bare_face": "each element's outermost atom lies at a depth of 0.0 Å for O, 0.6 Å for Y and 0.6 Å for Al", "note": "The lattice lengths are the unstrained crystal's, and the bare levels the strained film's.", "hse06_gap_eV": 6.25, "r2scan_rvv10_gap_without_spin_orbit_coupling_eV": 5.06, "spin_orbit_coupling_included": true, "bare_ionisation_energy_eV": 7.58, "bare_electron_affinity_eV": 1.33}, "fit": "1 cell of Y₃Al₅O₁₂(110) on 4 of TiPtSn(110), with [1-1-1] along [1-1-1], in 108.0 Å² and 332 atoms; the film is strained by +3.1% and +3.1% in the plane and −1.8% along its normal", "values": {"valence_offset_eV": -3.87, "conduction_offset_eV": 1.17, "work_of_separation_J_per_m2": 2.07, "shortest_distance_across_A": 1.78, "interface_dipole_eV": -1.15, "alignment": "straddling (type I), with the lower conduction edge in TiPtSn and the higher valence edge in TiPtSn"}, "standard_errors": {}, "definitions": {"valence_offset_eV": "The film's valence edge less the substrate's.", "conduction_offset_eV": "The film's conduction edge less the substrate's.", "work_of_separation_J_per_m2": "The energy to part the interface into two relaxed slabs, with the film still strained.", "shortest_distance_across_A": "The shortest distance between an atom of the substrate and one of the film.", "interface_dipole_eV": "How far joining raises the film's levels against the substrate's, from where a common vacuum level puts them."}, "search": ["the learned potential PET-MAD, with D3's dispersion, relaxed 32 placings, and has a work of separation of 2.40 J/m² for this one, against its own bare slabs", "TiPtSn ends, before relaxing and in one cell of its face, in TiPtSn, TiPtSn at 2.2 Å", "Y₃Al₅O₁₂ ends, before relaxing and in one cell of its face, in O, YAl at 0.4 Å, O₃ at 1.0 Å, Y₂Al₂O₄ at 1.6 Å (the cut goes through a plane of O₄, and leaves it partly filled, with O)"], "other_endings": [], "bonding": "shortest distance across 1.78 Å (O–Ti, the film's atom first); contacts within 1.17 times their covalent radii and 0.7 Å of both atoms' shortest: O–Ti 4.6 per nm² at 1.78–2.07 Å, Al–Pt 2.8 per nm² at 2.36–2.57 Å, Y–Pt 1.9 per nm² at 3.03–3.21 Å, Y–Sn 2.8 per nm² at 3.05–3.33 Å", "structure": {"cell_A": [[8.738, 6.178, 0.0], [-8.738, 6.178, 0.0], [0.0, 0.0, 57.6]], "symbols": "Ti Pt Sn Ti Pt Sn Ti Pt Sn Ti Pt Sn Ti Pt Sn Ti Pt Sn Ti Pt Sn Ti Pt Sn Ti Pt Sn Ti Pt Sn Ti Pt Sn Ti Pt Sn Ti Pt Sn Ti Pt Sn Ti Pt Sn Ti Pt Sn Ti Pt Sn Ti Pt Sn Ti Pt Sn Ti Pt Sn Ti Pt Sn Ti Pt Sn Ti Pt Sn Ti Pt Sn Ti Pt Sn Ti Pt Sn Ti Pt Sn Ti Pt Sn Ti Pt Sn Ti Pt Sn Ti Pt Sn Ti Pt Sn Ti Pt Sn Ti Pt Sn Ti Pt Sn Ti Pt Sn Ti Pt Sn Ti Pt Sn Ti Pt Sn Ti Pt Sn Ti Pt Sn Ti Pt Sn Ti Pt Sn Ti Pt Sn O Y Al O O O Y Y Al Al O O O O O O O O Al Al Al Al O O O O O O O O Y Y Al Al O O O O Y Y Al Al O O O O Y Y Al Al O O O O O O O O Al Al Al Al O O O O O O O O Y Y Al Al O O O O Y Y Al Al O O O O Y Y Al Al O O O O O O O O Al Al Al Al O O O O O O O O Y Y Al Al O O O O Y Y Al Al O O O O Y Y Al Al O O O O O O O O Al Al Al Al O O O O O O O O Y Y Al Al O O O O Y Y Al Al O O O O Y Y Al Al O O O O O O O O Al Al Al Al O O O O O O O O Y Y Al Al O O O Y Al O", "substrate_atoms": 132, "positions_from_the_learned_potential_A": [[0.0, 6.03, 6.96], [-2.18, 10.73, 6.96], [-4.36, 9.09, 6.6], [-2.18, 9.26, 8.96], [-4.37, 7.71, 9.0], [-2.18, 6.2, 9.04], [-4.37, 6.18, 11.19], [-2.19, 10.81, 11.18], [-0.0, 9.26, 11.17], [-2.18, 9.27, 13.35], [-0.0, 7.72, 13.35], [-2.18, 6.18, 13.35], [4.37, 6.18, 15.54], [6.55, 4.63, 15.54], [4.37, 3.09, 15.54], [-2.18, 9.27, 17.72], [-4.37, 7.72, 17.72], [-2.18, 6.18, 17.72], [-4.37, 6.18, 19.91], [-2.18, 10.81, 19.91], [4.37, 3.09, 19.91], [-2.18, 9.27, 22.09], [-4.37, 7.72, 22.09], [-2.18, 6.18, 22.09], [-4.35, 6.17, 24.28], [6.55, 4.66, 24.29], [4.39, 3.15, 24.18], [-2.24, 9.23, 26.42], [-4.35, 7.74, 26.27], [-2.24, 6.12, 26.67], [-5.71, 6.79, 29.93], [-2.39, 10.66, 28.53], [-4.56, 9.07, 28.58], [-4.37, 6.03, 6.96], [2.19, 4.55, 6.96], [0.0, 2.91, 6.6], [2.19, 3.08, 8.96], [-0.0, 1.53, 9.0], [-6.55, 6.2, 9.04], [0.0, 12.36, 11.19], [2.18, 4.63, 11.18], [-4.37, 9.26, 11.17], [2.18, 3.09, 13.35], [-4.37, 7.72, 13.35], [-6.55, 6.18, 13.35], [0.0, 6.18, 15.54], [2.18, 4.63, 15.54], [0.0, 3.09, 15.54], [2.18, 3.09, 17.72], [0.0, 1.54, 17.72], [-6.55, 6.18, 17.72], [0.0, 0.0, 19.91], [2.18, 4.63, 19.91], [0.0, 3.09, 19.91], [2.18, 3.09, 22.09], [-0.0, 1.54, 22.09], [-6.55, 6.18, 22.09], [-8.7, 6.17, 24.28], [2.17, 4.62, 24.2], [-0.04, 3.09, 24.24], [2.17, 2.98, 26.23], [-0.0, 1.46, 26.38], [-6.49, 6.16, 26.56], [-0.09, 12.24, 28.89], [2.13, 4.59, 28.18], [0.2, 2.86, 28.65], [4.37, 6.03, 6.96], [2.19, 10.73, 6.96], [0.0, 9.09, 6.6], [2.19, 9.26, 8.96], [-0.0, 7.71, 9.0], [2.18, 6.2, 9.04], [0.0, 6.18, 11.19], [2.18, 10.81, 11.18], [4.37, 9.26, 11.17], [2.18, 9.27, 13.35], [4.37, 7.72, 13.35], [2.18, 6.18, 13.35], [-0.0, 12.36, 15.54], [-6.55, 4.63, 15.54], [-0.0, 9.27, 15.54], [2.18, 9.27, 17.72], [0.0, 7.72, 17.72], [2.18, 6.18, 17.72], [0.0, 6.18, 19.91], [2.18, 10.81, 19.91], [-0.0, 9.27, 19.91], [2.18, 9.27, 22.09], [-0.0, 7.72, 22.09], [2.18, 6.18, 22.09], [-0.07, 6.19, 24.27], [2.18, 10.81, 24.31], [-0.01, 9.29, 24.25], [2.18, 9.31, 26.47], [-0.07, 7.69, 26.38], [2.15, 6.31, 26.23], [0.21, 6.23, 28.84], [2.14, 10.82, 28.75], [-0.02, 9.23, 28.5], [0.0, 12.21, 6.96], [-2.18, 4.55, 6.96], [4.37, 9.09, 6.6], [-2.18, 3.08, 8.96], [4.37, 7.71, 9.0], [6.55, 6.2, 9.04], [4.37, 6.18, 11.19], [-2.19, 4.63, 11.18], [-0.0, 3.09, 11.17], [-2.18, 3.09, 13.35], [-0.0, 1.54, 13.35], [6.55, 6.18, 13.35], [-4.37, 6.18, 15.54], [-2.18, 4.63, 15.54], [-4.37, 3.09, 15.54], [-2.18, 3.09, 17.72], [4.37, 7.72, 17.72], [6.55, 6.18, 17.72], [4.37, 6.18, 19.91], [-2.18, 4.63, 19.91], [-4.37, 3.09, 19.91], [-2.18, 3.09, 22.09], [4.37, 7.72, 22.09], [6.55, 6.18, 22.09], [4.39, 6.22, 24.28], [-2.18, 4.66, 24.34], [-4.35, 3.11, 24.3], [-2.1, 3.11, 26.53], [4.39, 7.81, 26.54], [6.56, 6.18, 26.48], [4.23, 5.95, 28.33], [-1.73, 4.72, 29.01], [-4.16, 3.69, 28.44], [-0.7, 3.21, 51.0], [6.72, 5.24, 50.73], [-2.0, 2.53, 50.15], [5.0, 8.7, 50.54], [1.28, 1.09, 50.33], [3.52, 2.77, 50.38], [1.3, 3.34, 50.24], [-5.41, 6.75, 49.89], [1.42, 9.96, 49.66], [3.84, 7.33, 49.98], [2.18, 6.8, 50.14], [-5.74, 4.29, 49.9], [-2.51, 9.69, 49.73], [7.25, 7.04, 49.66], [0.01, 10.95, 49.76], [4.85, 5.87, 49.89], [-3.59, 5.52, 49.14], [0.19, 5.06, 49.06], [0.88, 6.7, 48.92], [4.52, 3.42, 49.0], [0.26, 0.64, 48.88], [-4.19, 3.77, 48.96], [4.04, 8.11, 48.37], [0.93, 8.59, 48.72], [0.5, 2.47, 48.24], [-4.28, 7.92, 48.18], [3.04, 4.06, 48.09], [-6.78, 6.35, 48.04], [-1.33, 7.35, 47.98], [-2.27, 3.28, 48.41], [-0.99, 9.65, 47.98], [5.69, 6.54, 47.78], [-0.59, 3.88, 48.01], [-3.0, 6.69, 47.97], [7.99, 6.11, 47.43], [5.66, 4.29, 47.41], [-4.88, 4.14, 47.19], [1.37, 6.46, 47.19], [2.48, 2.15, 46.85], [2.57, 8.35, 46.69], [-6.24, 5.22, 46.78], [2.59, 5.21, 46.83], [1.23, 10.22, 46.41], [3.87, 6.34, 46.35], [-2.99, 6.12, 46.25], [-0.74, 4.33, 46.3], [-2.94, 3.75, 45.86], [-0.79, 6.79, 45.83], [-2.96, 9.85, 45.76], [-0.76, 0.61, 45.8], [6.28, 7.43, 45.77], [-1.27, 9.25, 45.75], [2.06, 4.06, 45.58], [-5.77, 6.42, 45.58], [-4.19, 8.63, 45.42], [0.48, 1.85, 45.42], [1.0, 8.03, 44.93], [4.02, 8.62, 44.93], [4.7, 6.78, 44.75], [0.33, 3.69, 44.75], [0.33, 9.87, 44.75], [-4.04, 6.78, 44.75], [-0.35, 11.71, 44.58], [5.37, 4.94, 44.58], [-3.89, 4.94, 44.09], [0.18, 5.54, 44.09], [-1.4, 3.33, 43.93], [-2.31, 7.15, 43.93], [3.11, 6.19, 43.78], [1.91, 10.47, 43.78], [3.59, 3.69, 43.72], [-7.31, 6.79, 43.72], [-5.14, 3.7, 43.73], [1.42, 6.77, 43.73], [-5.09, 7.4, 43.27], [1.38, 3.08, 43.27], [-0.55, 9.49, 43.08], [5.57, 7.17, 43.09], [-1.86, 5.24, 42.67], [6.88, 5.24, 42.67], [-1.86, 8.33, 42.67], [-1.86, 2.14, 42.67], [-3.16, 9.49, 42.26], [-0.55, 0.99, 42.26], [1.38, 7.4, 42.08], [3.65, 9.25, 42.08], [1.43, 9.87, 41.63], [3.59, 6.79, 41.63], [1.42, 3.7, 41.62], [-5.14, 6.77, 41.61], [-6.83, 6.19, 41.56], [3.12, 4.29, 41.56], [-2.31, 3.33, 41.42], [-1.41, 7.14, 41.42], [0.17, 4.94, 41.26], [-3.89, 5.54, 41.26], [5.38, 5.53, 40.77], [-0.36, 11.12, 40.77], [0.33, 0.61, 40.59], [-4.04, 3.69, 40.59], [0.33, 6.78, 40.6], [4.7, 3.7, 40.59], [-4.73, 8.03, 40.42], [1.01, 2.45, 40.42], [0.48, 8.63, 39.93], [4.54, 8.02, 39.93], [2.96, 10.23, 39.77], [2.06, 6.42, 39.77], [-1.25, 1.2, 39.62], [-2.46, 9.28, 39.62], [-0.77, 3.7, 39.56], [-2.94, 6.78, 39.56], [-0.77, 9.86, 39.58], [5.79, 6.79, 39.58], [-0.72, 6.16, 39.11], [-2.99, 4.31, 39.11], [3.81, 4.08, 38.93], [-7.53, 6.4, 38.93], [2.51, 8.33, 38.51], [2.51, 2.15, 38.51], [2.51, 5.23, 38.52], [-6.23, 5.25, 38.52], [1.2, 4.08, 38.1], [-4.92, 6.4, 38.11], [5.74, 6.17, 37.92], [-0.72, 10.49, 37.92], [-2.94, 9.88, 37.47], [-0.78, 0.6, 37.47], [-2.95, 3.68, 37.46], [-0.77, 6.79, 37.46], [-2.46, 7.38, 37.41], [-1.26, 3.1, 37.4], [2.06, 10.24, 37.26], [2.96, 6.42, 37.26], [4.54, 8.63, 37.1], [0.48, 8.03, 37.1], [1.0, 1.85, 36.61], [-4.72, 8.62, 36.61], [-4.04, 6.78, 36.44], [0.33, 9.87, 36.44], [0.33, 3.69, 36.44], [4.7, 6.78, 36.44], [-0.35, 5.53, 36.26], [-3.36, 4.94, 36.26], [4.83, 4.92, 35.76], [0.19, 11.73, 35.75], [-1.4, 9.51, 35.62], [6.44, 7.12, 35.63], [-5.6, 6.18, 35.4], [1.91, 4.28, 35.41], [-5.18, 3.71, 35.44], [1.42, 6.77, 35.41], [3.59, 3.68, 35.39], [-7.29, 6.79, 35.39], [3.6, 7.46, 35.01], [1.36, 9.35, 34.91], [-0.55, 3.3, 34.77], [-3.19, 7.14, 34.74], [6.94, 5.26, 34.39], [-1.84, 5.23, 34.42], [-1.82, 2.13, 34.39], [-1.91, 8.32, 34.4], [-3.19, 3.24, 34.15], [-0.57, 7.2, 34.03], [1.4, 1.23, 33.74], [3.7, 3.03, 33.72], [1.39, 3.62, 33.23], [-5.07, 6.76, 33.17], [1.38, 10.0, 33.26], [3.54, 6.91, 33.35], [1.87, 6.34, 33.23], [-5.62, 4.36, 33.13], [-2.45, 9.53, 33.2], [7.34, 7.11, 33.13], [0.11, 11.16, 32.82], [4.86, 5.77, 33.09], [-3.22, 5.34, 32.51], [-0.4, 5.0, 32.45], [0.21, 6.81, 32.33], [4.65, 4.08, 32.44], [0.31, 0.75, 32.22], [-3.9, 3.6, 32.53], [3.91, 8.19, 32.18], [0.93, 8.71, 32.12], [0.19, 2.54, 31.73], [-4.15, 6.96, 30.84], [3.0, 4.24, 31.67], [-6.72, 6.84, 31.39], [-1.35, 7.41, 31.44], [-2.57, 2.92, 31.51], [-1.1, 9.66, 31.34], [5.91, 6.85, 31.28], [-1.02, 3.74, 31.26], [-2.54, 6.18, 30.99], [8.09, 6.33, 30.63], [5.76, 4.56, 31.03], [1.16, 6.48, 30.63], [2.39, 8.4, 30.53], [2.53, 5.31, 30.42], [3.85, 6.6, 30.07]], "relaxed_positions_A": [[0.0, 6.03, 6.96], [-2.18, 10.73, 6.96], [-4.36, 9.09, 6.6], [-2.18, 9.26, 8.96], [-4.37, 7.71, 9.0], [-2.18, 6.2, 9.04], [-4.37, 6.18, 11.19], [-2.19, 10.81, 11.18], [0.0, 9.26, 11.17], [-2.18, 9.27, 13.35], [0.0, 7.72, 13.35], [-2.18, 6.18, 13.35], [4.37, 6.18, 15.54], [6.55, 4.63, 15.54], [4.37, 3.09, 15.54], [-2.18, 9.27, 17.72], [-4.37, 7.72, 17.72], [-2.18, 6.18, 17.72], [-4.37, 6.18, 19.91], [-2.18, 10.81, 19.91], [4.37, 3.09, 19.91], [-2.18, 9.27, 22.09], [-4.37, 7.72, 22.09], [-2.18, 6.18, 22.09], [-4.34, 6.13, 24.27], [6.55, 4.64, 24.27], [4.39, 3.1, 24.23], [-2.2, 9.21, 26.46], [-4.34, 7.68, 26.33], [-2.19, 6.1, 26.62], [-5.71, 6.88, 29.87], [-2.28, 10.72, 28.54], [-4.45, 9.17, 28.48], [-4.37, 6.03, 6.96], [2.19, 4.55, 6.96], [0.0, 2.91, 6.6], [2.19, 3.08, 8.96], [-0.0, 1.53, 9.0], [-6.55, 6.2, 9.04], [0.0, 12.36, 11.19], [2.18, 4.63, 11.18], [-4.37, 9.26, 11.17], [2.18, 3.09, 13.35], [-4.37, 7.72, 13.35], [-6.55, 6.18, 13.35], [0.0, 6.18, 15.54], [2.18, 4.63, 15.54], [0.0, 3.09, 15.54], [2.18, 3.09, 17.72], [0.0, 1.54, 17.72], [-6.55, 6.18, 17.72], [0.0, 0.0, 19.91], [2.18, 4.63, 19.91], [0.0, 3.09, 19.91], [2.18, 3.09, 22.09], [0.0, 1.54, 22.09], [-6.55, 6.18, 22.09], [-8.73, 6.15, 24.29], [2.19, 4.6, 24.21], [-0.02, 3.06, 24.28], [2.18, 2.92, 26.28], [-0.02, 1.43, 26.46], [-6.5, 6.13, 26.5], [-0.14, 12.22, 28.81], [2.18, 4.56, 28.25], [0.07, 3.14, 28.46], [4.37, 6.03, 6.96], [2.19, 10.73, 6.96], [0.0, 9.09, 6.6], [2.19, 9.26, 8.96], [-0.0, 7.71, 9.0], [2.18, 6.2, 9.04], [0.0, 6.18, 11.19], [2.18, 10.81, 11.18], [4.37, 9.26, 11.17], [2.18, 9.27, 13.35], [4.37, 7.72, 13.35], [2.18, 6.18, 13.35], [0.0, 12.36, 15.54], [-6.55, 4.63, 15.54], [0.0, 9.27, 15.54], [2.18, 9.27, 17.72], [0.0, 7.72, 17.72], [2.18, 6.18, 17.72], [0.0, 6.18, 19.91], [2.18, 10.81, 19.91], [0.0, 9.27, 19.91], [2.18, 9.27, 22.09], [0.0, 7.72, 22.09], [2.18, 6.18, 22.09], [-0.03, 6.15, 24.26], [2.17, 10.8, 24.27], [-0.01, 9.27, 24.26], [2.17, 9.28, 26.49], [-0.03, 7.69, 26.39], [2.16, 6.25, 26.28], [0.2, 6.26, 28.86], [2.12, 10.9, 28.76], [0.01, 9.2, 28.55], [0.0, 12.21, 6.96], [-2.18, 4.55, 6.96], [4.37, 9.09, 6.6], [-2.18, 3.08, 8.96], [4.37, 7.71, 9.0], [6.55, 6.2, 9.04], [4.37, 6.18, 11.19], [-2.19, 4.63, 11.18], [0.0, 3.09, 11.17], [-2.18, 3.09, 13.35], [0.0, 1.54, 13.35], [6.55, 6.18, 13.35], [-4.37, 6.18, 15.54], [-2.18, 4.63, 15.54], [-4.37, 3.09, 15.54], [-2.18, 3.09, 17.72], [4.37, 7.72, 17.72], [6.55, 6.18, 17.72], [4.37, 6.18, 19.91], [-2.18, 4.63, 19.91], [-4.37, 3.09, 19.91], [-2.18, 3.09, 22.09], [4.37, 7.72, 22.09], [6.55, 6.18, 22.09], [4.37, 6.19, 24.28], [-2.17, 4.63, 24.3], [-4.36, 3.09, 24.28], [-2.16, 3.07, 26.53], [4.35, 7.82, 26.53], [6.52, 6.18, 26.45], [4.26, 6.01, 28.38], [-1.82, 4.81, 29.01], [-4.21, 3.72, 28.43], [-0.7, 3.29, 50.99], [6.72, 5.32, 50.72], [-2.0, 2.61, 50.14], [5.0, 8.77, 50.53], [1.28, 1.16, 50.32], [3.52, 2.85, 50.37], [1.3, 3.42, 50.23], [-5.41, 6.83, 49.88], [1.42, 10.03, 49.64], [3.84, 7.41, 49.97], [2.18, 6.88, 50.13], [-5.74, 4.37, 49.88], [-2.51, 9.77, 49.72], [7.25, 7.12, 49.65], [0.01, 11.02, 49.75], [4.85, 5.95, 49.88], [-3.59, 5.6, 49.13], [0.19, 5.14, 49.04], [0.88, 6.78, 48.91], [4.52, 3.49, 48.99], [0.26, 0.72, 48.87], [-4.19, 3.85, 48.95], [4.04, 8.18, 48.36], [0.93, 8.67, 48.71], [0.5, 2.55, 48.23], [-4.28, 8.0, 48.17], [3.04, 4.14, 48.08], [-6.77, 6.43, 48.03], [-1.33, 7.43, 47.96], [-2.27, 3.36, 48.4], [-0.99, 9.73, 47.97], [5.69, 6.62, 47.77], [-0.59, 3.96, 48.0], [-3.0, 6.77, 47.95], [7.99, 6.19, 47.42], [5.67, 4.37, 47.39], [-4.88, 4.22, 47.18], [1.37, 6.54, 47.18], [2.48, 2.23, 46.84], [2.57, 8.43, 46.68], [-6.24, 5.3, 46.77], [2.59, 5.29, 46.82], [1.23, 10.3, 46.4], [3.88, 6.41, 46.34], [-2.99, 6.2, 46.24], [-0.74, 4.41, 46.29], [-2.94, 3.82, 45.85], [-0.79, 6.87, 45.82], [-2.96, 9.93, 45.75], [-0.76, 0.69, 45.79], [6.28, 7.51, 45.76], [-1.27, 9.33, 45.74], [2.06, 4.14, 45.57], [-5.77, 6.5, 45.57], [-4.19, 8.71, 45.41], [0.48, 1.93, 45.41], [1.0, 8.11, 44.92], [4.02, 8.7, 44.92], [4.7, 6.86, 44.74], [0.33, 3.77, 44.74], [0.33, 9.95, 44.74], [-4.04, 6.86, 44.74], [-0.35, 11.79, 44.57], [5.37, 5.02, 44.57], [-3.89, 5.02, 44.08], [0.18, 5.62, 44.08], [-1.4, 3.41, 43.92], [-2.31, 7.23, 43.92], [3.11, 6.27, 43.77], [1.91, 10.55, 43.77], [3.59, 3.77, 43.71], [-7.31, 6.87, 43.71], [-5.14, 3.78, 43.72], [1.42, 6.85, 43.72], [-5.09, 7.48, 43.26], [1.38, 3.16, 43.26], [-0.55, 9.57, 43.07], [5.57, 7.25, 43.08], [-1.86, 5.32, 42.66], [6.88, 5.32, 42.66], [-1.86, 8.41, 42.66], [-1.86, 2.22, 42.66], [-3.16, 9.57, 42.25], [-0.55, 1.07, 42.25], [1.38, 7.48, 42.07], [3.65, 9.33, 42.07], [1.43, 9.95, 41.62], [3.59, 6.87, 41.62], [1.42, 3.78, 41.6], [-5.14, 6.85, 41.6], [-6.83, 6.27, 41.55], [3.12, 4.37, 41.55], [-2.31, 3.41, 41.41], [-1.4, 7.22, 41.41], [0.17, 5.01, 41.25], [-3.89, 5.62, 41.25], [5.38, 5.61, 40.76], [-0.36, 11.2, 40.76], [0.33, 0.68, 40.58], [-4.04, 3.77, 40.58], [0.33, 6.86, 40.58], [4.7, 3.77, 40.58], [-4.72, 8.11, 40.41], [1.01, 2.53, 40.41], [0.48, 8.71, 39.92], [4.54, 8.1, 39.92], [2.96, 10.31, 39.76], [2.06, 6.5, 39.76], [-1.25, 1.28, 39.61], [-2.46, 9.36, 39.61], [-0.77, 3.78, 39.55], [-2.94, 6.86, 39.55], [-0.77, 9.94, 39.56], [5.79, 6.87, 39.56], [-0.72, 6.24, 39.1], [-2.99, 4.39, 39.1], [3.81, 4.16, 38.92], [-7.53, 6.48, 38.92], [2.51, 8.41, 38.5], [2.51, 2.23, 38.5], [2.51, 5.31, 38.5], [-6.22, 5.32, 38.5], [1.2, 4.16, 38.09], [-4.92, 6.48, 38.1], [5.74, 6.25, 37.91], [-0.72, 10.57, 37.91], [-2.94, 9.96, 37.46], [-0.78, 0.68, 37.46], [-2.95, 3.76, 37.45], [-0.77, 6.87, 37.44], [-2.46, 7.46, 37.39], [-1.25, 3.18, 37.39], [2.06, 10.32, 37.25], [2.96, 6.5, 37.25], [4.54, 8.71, 37.09], [0.48, 8.11, 37.09], [1.0, 1.93, 36.6], [-4.72, 8.7, 36.6], [-4.04, 6.86, 36.42], [0.33, 9.95, 36.43], [0.33, 3.77, 36.42], [4.7, 6.86, 36.42], [-0.35, 5.61, 36.25], [-3.36, 5.02, 36.25], [4.83, 5.01, 35.76], [0.19, 11.82, 35.74], [-1.4, 9.6, 35.62], [6.44, 7.19, 35.61], [-5.6, 6.27, 35.39], [1.91, 4.35, 35.41], [-5.18, 3.81, 35.43], [1.42, 6.85, 35.4], [3.6, 3.76, 35.38], [-7.29, 6.88, 35.37], [3.6, 7.55, 35.01], [1.35, 9.44, 34.9], [-0.55, 3.38, 34.77], [-3.18, 7.22, 34.75], [6.96, 5.35, 34.37], [-1.84, 5.32, 34.4], [-1.82, 2.21, 34.38], [-1.91, 8.4, 34.4], [-3.2, 3.33, 34.16], [-0.56, 7.29, 34.04], [1.4, 1.31, 33.71], [3.72, 3.11, 33.72], [1.4, 3.69, 33.2], [-5.08, 6.85, 33.12], [1.38, 10.09, 33.25], [3.55, 7.0, 33.36], [1.87, 6.42, 33.23], [-5.62, 4.45, 33.13], [-2.45, 9.61, 33.2], [7.37, 7.2, 33.12], [0.11, 11.25, 32.78], [4.88, 5.87, 33.1], [-3.24, 5.43, 32.5], [-0.39, 5.08, 32.48], [0.21, 6.89, 32.34], [4.67, 4.18, 32.45], [0.32, 0.85, 32.17], [-3.9, 3.7, 32.54], [3.9, 8.29, 32.2], [0.92, 8.77, 32.13], [0.2, 2.65, 31.68], [-4.17, 7.04, 30.82], [3.02, 4.35, 31.69], [-6.7, 6.94, 31.35], [-1.36, 7.48, 31.48], [-2.55, 3.01, 31.57], [-1.11, 9.71, 31.34], [5.94, 6.96, 31.29], [-1.02, 3.85, 31.26], [-2.56, 6.26, 30.96], [8.11, 6.51, 30.52], [5.8, 4.67, 31.05], [1.17, 6.54, 30.66], [2.39, 8.45, 30.53], [2.55, 5.39, 30.43], [3.89, 6.7, 30.08]], "largest_force_eV_per_A": 0.067}, "notes_on_the_results": {"warnings": ["Alone, the slab of TiPtSn has states deep in its gap, as a face that isn't fully reconstructed does. Its bare levels, the dipole and the work may therefore be far from a real surface's, and so may the line-up where the crystals hardly bond.", "In the slab of Y₃Al₅O₁₂, the elements' potentials have shifted from the bulk's by amounts that differ by 0.26 eV, and their mean places its edges.", "Y₃Al₅O₁₂'s bare levels, and so the dipole, are those of its partly filled plane, and may be far from a real surface's. So may the line-up, where the crystals hardly bond.", "The joined cell has rearranged, moving an atom of Ti in TiPtSn by 2.0 Å and an atom of O in Y₃Al₅O₁₂ by 1.3 Å, and another search could end elsewhere.", "The crystals have begun to react or mix, and the values include that. These atoms have lost at least half of their shortest bonds to their own crystal, and are bonded to the other: 1 Ti of TiPtSn (from Pt to O) and 1 O of Y₃Al₅O₁₂ (from Al to Ti).", "Alone, the slab of Y₃Al₅O₁₂ has rearranged, moving an atom of O by 3.0 Å. Its bare levels are that slab's, and the work is measured against it.", "The joined cell is the search's own, and wasn't started again from the lower bare film, so it may not be the lowest. A lower one would have a higher work, and could have another line-up and dipole.", "The comparison with measurements had each search's own bare slabs and joined cell, so it doesn't test a work that is found this way."]}, "run_times": ["structure search with the learned potential PET-MAD and D3 (332 atoms): 1,026 s on 16 vCPUs (Intel Xeon).", "r²SCAN+rVV10 potentials and edges of a bulk crystal in our DFT code, 2 runs (3 to 80 atoms): 5 to 13 s each on 16 vCPUs (AMD EPYC).", "HSE06 band edges of a bulk crystal in our DFT code (3 atoms): 8 s on 16 vCPUs (AMD EPYC).", "HSE06 band edges of a bulk crystal in our DFT code (80 atoms): 28 s on 60 vCPUs (AMD EPYC).", "r²SCAN+rVV10 relaxation of a slab in our DFT code, 3 runs (132 to 332 atoms): 239 to 3,429 s each on 16 vCPUs (Intel Xeon).", "r²SCAN+rVV10 single point of a slab in our DFT code, 3 runs (132 to 332 atoms): 95 to 813 s each on 16 vCPUs (Intel Xeon).", "r²SCAN+rVV10 relaxation of the film that starts from the table's slab in our DFT code (200 atoms): 304 s on 16 vCPUs (Intel Xeon).", "r²SCAN+rVV10 single point of the film that starts from the table's slab in our DFT code (200 atoms): 89 s on 16 vCPUs (Intel Xeon).", "HSE06 band edges of TiPtSn, at listed points and over the zone, in our DFT code (3 atoms): 10 s on 16 vCPUs (AMD EPYC).", "HSE06 band edges of Y₃Al₅O₁₂, at listed points and over the zone, in our DFT code (80 atoms): 61 s on 16 vCPUs (AMD EPYC)."]}